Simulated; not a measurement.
{"series": "On bare amorphous Al₂O₃, a reagent converts the oxide: one Al atom leaves with F ligands, and the rest of the reagent stays", "what_changes": "the reagent", "about": "These values are gathered from the members' own records, and the series may have further members that aren't given here. A pair of members is compared in the methods that have both. The methods disagree on it if two put it in opposite orders, each by more than any stated margin, and it's otherwise too close to tell if one is within that margin. Signs are counted likewise. A percentage is null where the mean size is within the margin. Agreement between methods doesn't show that they're right.", "quantities": [{"quantity": "the energy of the conversion, in eV", "methods_and_checks": ["A model of a step in thermal atomic layer etching. Materials and reagents are varied systematically, so this pair needn't be a known or workable etch. Each value is the energy of its equation's right side less the left, so a large positive one is a very unfavourable step. What isn't in square brackets is a gas. Each gas is the one written molecule, though some would condense or form dimers, as those of Al and Ga do strongly. A conversion counts from the free reagent and the bare surface, so it includes the binding of all that stays. The merely adsorbed reagent may lie far lower, so a negative value doesn't show that the oxide is etched. Plane-wave PAW DFT, with no zero-point terms. Learned potentials proposed the structures, r²SCAN+rVV10 converged them, and any other method is a single point on those. RPBE has no dispersion term, so can put a state that dispersion binds, as it does a large adsorbed molecule, far too high. This sort of step hasn't been checked against measurements on surfaces. With two or more ligands on the atom, one search alone can miss a far lower form. "], "members": [{"member": "BF₃", "note": "[surface] + BF₃ → [converted surface] + AlF₃. Its own record lists a doubt.", "r²SCAN+rVV10": -0.17, "HSE06-D3(BJ)": -0.07, "rev-vdW-DF2": -0.35, "RPBE": -0.5, "ωB97M-V": -0.22}, {"member": "MoF₆", "note": "[surface] + MoF₆ → [converted surface, 3 F] + AlF₃. In the converted surface, 1 of the surface's own O has changed site. That state's energy includes this, on which the methods can differ much. Its own record lists a doubt.", "r²SCAN+rVV10": -3.58, "HSE06-D3(BJ)": -3.98, "rev-vdW-DF2": -3.47, "RPBE": -3.34, "ωB97M-V": -3.94}, {"member": "NbF₅", "note": "[surface] + NbF₅ → [converted surface, 2 F] + AlF₃. Its own record lists a doubt.", "r²SCAN+rVV10": -1.55, "HSE06-D3(BJ)": -1.68, "rev-vdW-DF2": -1.52, "RPBE": -1.34, "ωB97M-V": -1.6}, {"member": "SiF₄", "note": "[surface] + SiF₄ → [converted surface, 1 F] + AlF₃. Its own record lists a doubt.", "r²SCAN+rVV10": -0.34, "HSE06-D3(BJ)": -0.4, "rev-vdW-DF2": -0.45, "RPBE": -0.46, "ωB97M-V": -0.42}, {"member": "TiF₄", "note": "[surface] + TiF₄ → [converted surface, 1 F] + AlF₃. Its own record lists a doubt.", "r²SCAN+rVV10": -0.67, "HSE06-D3(BJ)": -0.7, "rev-vdW-DF2": -0.51, "RPBE": 0.09, "ωB97M-V": -0.66}, {"member": "WF₆", "note": "[surface] + WF₆ → [converted surface, 3 F] + AlF₃. In the converted surface, 1 of the surface's own O has changed site. That state's energy includes this, on which the methods can differ much. Its own record lists a doubt.", "r²SCAN+rVV10": -2.95, "HSE06-D3(BJ)": -3.26, "rev-vdW-DF2": -2.89, "RPBE": -2.7, "ωB97M-V": -3.17}], "agreement": {"margin": 0.03, "all methods but RPBE": {"on_each_member's_sign": {"agree": 6, "disagree": 0}, "on_each_pair's_order": {"agree": 15, "disagree": 0}}, "all methods": {"on_each_member's_sign": {"agree": 5, "disagree": 1}, "on_each_pair's_order": {"agree": 12, "disagree": 3}}, "HSE06-D3(BJ) against r²SCAN+rVV10": {"on_each_member's_sign": {"agree": 6, "disagree": 0}, "on_each_pair's_order": {"agree": 15, "disagree": 0}, "mean_difference": -0.138, "mean_absolute_difference_as_percent_of_the_mean_size": 11.1, "mean_absolute_difference_in_changes_between_members_as_percent_of_their_mean_size": 13.2}, "rev-vdW-DF2 against r²SCAN+rVV10": {"on_each_member's_sign": {"agree": 6, "disagree": 0}, "on_each_pair's_order": {"agree": 15, "disagree": 0}, "mean_difference": 0.0117, "mean_absolute_difference_as_percent_of_the_mean_size": 7.0, "mean_absolute_difference_in_changes_between_members_as_percent_of_their_mean_size": 9.3}, "ωB97M-V against r²SCAN+rVV10": {"on_each_member's_sign": {"agree": 6, "disagree": 0}, "on_each_pair's_order": {"agree": 15, "disagree": 0}, "mean_difference": -0.125, "mean_absolute_difference_as_percent_of_the_mean_size": 8.3, "mean_absolute_difference_in_changes_between_members_as_percent_of_their_mean_size": 9.3}, "RPBE against r²SCAN+rVV10": {"on_each_member's_sign": {"agree": 5, "disagree": 1}, "on_each_pair's_order": {"agree": 12, "disagree": 3}, "mean_difference": 0.168, "mean_absolute_difference_as_percent_of_the_mean_size": 20.6, "mean_absolute_difference_in_changes_between_members_as_percent_of_their_mean_size": 25.6}}}]}